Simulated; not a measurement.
{"property": "how strain changes a point defect's energies", "host": "germanium", "formula": "Ge", "defect": "an interstitial C", "symbol": "C_i", "method": "Plane-wave PAW DFT, in a supercell of 256 sites with one k-point away from Γ, Gaussian smearing of 0.01 eV and no symmetry, at 0 K and without vibrations, dispersion or spin–orbit coupling. Each charge starts from its own lowest site, structure and spin, which a search of many sites, rebonded shapes and random moves had found in r²SCAN and HSE06, without strain. Other low shapes or spins were tried again here, and any that came lower was taken. HSE06 relaxed the atoms to 0.005 eV/Å without strain, and to 0.01 at each strain of the series. DD-r²SCAN and r²SCAN each moved the atoms again, without strain. Each method has its own lattice and elastic constants, and its cutoff's middle is 390 eV in HSE06, 450 eV in DD-r²SCAN and 450 eV in r²SCAN. DD-r²SCAN is a dielectric-dependent global hybrid on r²SCAN, whose 5.8% of exact exchange is the inverse of r²SCAN's optical permittivity. Each relaxed cell was searched for lower electronic states, with an open shell's net spin held. A strained one starts from the unstrained structure and magnetic order, so another form may come lower under strain. Dipoles come from the stress less the perfect supercell's, averaged over the defect's own symmetry. Charged formation energies have Kumagai and Oba's correction, with r²SCAN's static permittivity and its slope in the strain. Their dipoles take the band edge's own slope, in place of the program's estimated offset.", "known_error": "Against measurements, and as a share of their mean size, HSE06 missed the volumes of 12 dopants in Si, Ge, GaAs and diamond by 20% on average, the pressure shifts of 16 levels in Si, Ge, GaAs and InP by 19%, and the traceless dipoles of 6 defects in Si and diamond by 26%, with every clear sign right. Most of those levels' shifts are largely the band's own. No other host was checked, and so no oxide or nitride.", "definitions": "Strain and stress are positive in tension. The conventional cell's a lies along x and its b in the plane of x and y, and tensors are listed as xx, yy, zz, yz, xz and xy. The elastic dipole is minus the formation energy's slope in the strain, with the atoms' chemical potentials fixed. The relaxation volume is that energy's slope in the pressure, where 1 Å³ is 6.24 meV/GPa. It's the crystal's change of volume at a fixed number of sites. An atom's listed neighbours are only its nearest, and may leave out bonds that are over about a tenth longer. A charged defect's values depend on where its electrons go, and have the Fermi level tied to the valence band's top unless they name the conduction band. Where a strain splits either edge, dipoles and slopes take its mean, while the series takes the highest valence state and the lowest conduction one. Germanium's gap and conduction edge are taken at L, as in the real crystal, though a method can put Γ lower. Under biaxial strain the crystal is a film on the named plane with a free face, and under uniaxial stress a bar along the named direction with free sides, both by linear elasticity. Slopes are for the printed orientation under each equivalent plane or direction. The series takes at each sign the one that lowers the energy most, as if the defect could turn. Each charge is oriented and turned by itself, so the difference of two charges' printed slopes needn't be a level's.", "notes": ["In this host relaxation volumes, and the slopes that follow from them, depend on the supercell's size. In r²SCAN a larger supercell changed 9 of 13 tested states' relaxation volumes in this host by 12 to 36%.", "At the charge 0: Another spin lay close in the search, so the spin is uncertain.", "By the search it can also take the charge -1, at which it wasn't strained."], "host_crystal": {"space_group": "Fd-3m", "a_b_c_Å": {"HSE06": [5.686, 5.686, 5.686], "DD-r²SCAN": [5.667, 5.667, 5.667], "r²SCAN": [5.676, 5.676, 5.676]}, "volume_per_atom_Å3": {"HSE06": 22.98, "DD-r²SCAN": 22.75, "r²SCAN": 22.86}, "bulk_modulus_GPa": {"HSE06": 72, "DD-r²SCAN": 74, "r²SCAN": 72}, "elastic_constants_in_HSE06_GPa": {"C11": 128, "C12": 44, "C44": 68}, "band_gap_eV": {"HSE06": 0.74, "DD-r²SCAN": 0.67, "r²SCAN": 0.43}, "gap_under_pressure_meV_per_GPa": {"HSE06": 50.6, "DD-r²SCAN": 48.3, "r²SCAN": 46.5}, "dipole_to_add_per_unit_charge_for_the_conduction_band_in_HSE06_eV": [3.7, 3.7, 3.7, 0.0, 0.0, 0.0]}, "states": [{"charge": 1, "net_spin_μB": 1, "structure_in_HSE06": {"point_group_within_0.04_Å": "mm2", "in_words": "One C has 3 Ge at 1.85 to 1.95 Å, and lies 1.07 Å from a site of Ge, which in the perfect crystal has 4 neighbours at a mean 2.46 Å. One Ge has 1 C at 1.85 Å and 2 Ge at 2.40 Å, and lies 0.78 Å from a site of Ge, which in the perfect crystal has 4 neighbours at a mean 2.46 Å. The host's other largest moves are Ge by 0.34 Å, Ge by 0.34 Å, Ge by 0.32 Å and Ge by 0.32 Å. The largest moments, in μB, are 0.52 on C.", "nearest_atoms_Å": ["Ge 0.00 -0.93 0.00", "C 0.00 0.93 0.00", "Ge 1.31 1.54 1.31", "Ge -1.31 1.54 -1.31", "Ge 1.57 -1.83 -1.57", "Ge -1.57 -1.83 1.57"]}, "Bader_charges_and_volumes_in_HSE06": "C -1.33 e and 17.1 Å³; Ge +0.50 e and 20.9 Å³", "elastic_dipole_eV": {"HSE06": [2.5, 14.5, 2.5, 0.0, -4.9, 0.0], "DD-r²SCAN": [2.8, 14.9, 2.8, 0.0, -4.9, 0.0], "r²SCAN": [2.7, 14.7, 2.7, 0.0, -4.8, 0.0]}, "relaxation_volume_Å3": {"HSE06": 14.4, "DD-r²SCAN": 14.8, "r²SCAN": 15.1}, "relaxation_volume_with_the_Fermi_level_at_the_conduction_band_Å3": {"HSE06": 22.5, "DD-r²SCAN": 22.5, "r²SCAN": 22.5}, "slopes_of_the_formation_energy": {"meV_per_%_of_biaxial_strain": {"(0 0 1), (1 0 0)": {"HSE06": -152, "DD-r²SCAN": -158, "r²SCAN": -156}, "(0 1 0)": {"HSE06": 51, "DD-r²SCAN": 49, "r²SCAN": 48}}, "meV_per_%_of_strain_under_uniaxial_stress": {"[1 1 0], [1 -1 0], [0 1 1], [0 1 -1]": {"HSE06": -74, "DD-r²SCAN": -77, "r²SCAN": -76}, "[1 0 -1]": {"HSE06": -25, "DD-r²SCAN": -26, "r²SCAN": -25}, "[1 0 1]": {"HSE06": 75, "DD-r²SCAN": 74, "r²SCAN": 72}}}}, {"charge": 0, "net_spin_μB": 0, "structure_in_HSE06": {"point_group_within_0.04_Å": "m", "in_words": "One C lies between the sites, with 3 Ge at 1.83 to 1.91 Å. One Ge has 1 C at 1.83 Å and 2 Ge at 2.39 to 2.41 Å, and lies 0.70 Å from a site of Ge, which in the perfect crystal has 4 neighbours at a mean 2.46 Å. The host's other largest moves are Ge by 0.37 Å, Ge by 0.35 Å and Ge by 0.35 Å.", "nearest_atoms_Å": ["Ge -0.08 -0.91 0.08", "C 0.08 0.91 -0.08", "Ge 1.16 1.49 1.38", "Ge -1.38 1.49 -1.16", "Ge 1.44 -1.94 -1.44", "Ge -1.65 -1.86 1.65"]}, "Bader_charges_and_volumes_in_HSE06": "C -1.55 e and 17.5 Å³; Ge +0.57 e and 20.2 Å³", "elastic_dipole_eV": {"HSE06": [1.2, 14.7, 1.2, 0.4, -4.3, -0.4], "DD-r²SCAN": [1.5, 15.2, 1.5, 0.5, -4.2, -0.5], "r²SCAN": [1.7, 15.0, 1.7, 0.5, -4.0, -0.5]}, "relaxation_volume_Å3": {"HSE06": 12.6, "DD-r²SCAN": 13.2, "r²SCAN": 13.7}, "slopes_of_the_formation_energy": {"meV_per_%_of_biaxial_strain": {"(0 0 1), (1 0 0)": {"HSE06": -150, "DD-r²SCAN": -156, "r²SCAN": -155}, "(0 1 0)": {"HSE06": 79, "DD-r²SCAN": 76, "r²SCAN": 71}}, "meV_per_%_of_strain_under_uniaxial_stress": {"[1 1 0], [0 1 -1]": {"HSE06": -69, "DD-r²SCAN": -72, "r²SCAN": -71}, "[1 -1 0], [0 1 1]": {"HSE06": -78, "DD-r²SCAN": -81, "r²SCAN": -81}, "[1 0 -1]": {"HSE06": -6, "DD-r²SCAN": -6, "r²SCAN": -6}, "[1 0 1]": {"HSE06": 82, "DD-r²SCAN": 80, "r²SCAN": 76}}}}], "levels": [{"transition": "(+1/0)", "above_the_valence_band_eV": {"HSE06": 0.29, "DD-r²SCAN": 0.26, "r²SCAN": 0.13}, "growth_of_its_distance_from_the_valence_band_meV_per_GPa": {"HSE06": -11, "DD-r²SCAN": -10, "r²SCAN": -9}, "growth_of_its_distance_from_the_conduction_band_meV_per_GPa": {"HSE06": 62, "DD-r²SCAN": 59, "r²SCAN": 55}}], "agreement_of_the_methods": "Each of the defect's volumes and slopes has 3 methods. Of the 15 that aren't close to zero, they agree on every sign, and their range is a median 4% of the largest size. They agree on the order of the charges' volumes.", "series_in_HSE06": {"hydrostatic_pressure": {"volume_change_%": [-1.5, 0.0, 1.5], "pressure_GPa": [1.13, 0.0, -1.04], "band_gap_eV": [0.796, 0.74, 0.686], "charge_+1": {"change_in_formation_energy_meV": [98, 0, -95], "the_same_at_the_conduction_band_meV": [154, 0, -149], "mean_distance_from_C_to_its_3_nearest_Ge_Å": [1.912, 1.917, 1.923]}, "charge_0": {"change_in_formation_energy_meV": [85, 0, -85], "mean_distance_from_C_to_its_3_nearest_Ge_Å": [1.881, 1.882, 1.881]}, "(+1/0)_above_the_valence_band_eV": [0.277, 0.29, 0.299]}, "biaxial_strain_on_(0 0 1)_unless_another_is_named": {"strain_%": [-2.0, -1.0, 0.0, 1.0, 2.0], "stress_GPa": [-3.05, -1.47, 0.0, 1.36, 2.62], "volume_change_per_unit_strain": 1.3, "band_gap_eV": [0.715, 0.735, 0.74, 0.598, 0.45], "rise_of_the_valence_top_beyond_its_mean_slope_meV": [101, 48, 0, 91, 179], "what_spin–orbit_coupling_would_add_to_that_rise_meV": [1, 0, 0, -35, -54], "charge_+1": {"plane": ["(0 1 0)", "(0 1 0)", null, "(0 0 1)", "(0 0 1)"], "change_in_formation_energy_meV": [-18, -7, 0, -64, -134], "the_same_at_the_conduction_band_meV": [-43, -12, 0, -206, -425], "mean_distance_from_C_to_its_3_nearest_Ge_Å": [1.904, 1.911, 1.917, 1.921, 1.924]}, "charge_0": {"plane": ["(0 1 0)", "(0 1 0)", null, "(0 0 1)", "(0 0 1)"], "change_in_formation_energy_meV": [-178, -84, 0, -179, -382], "mean_distance_from_C_to_its_3_nearest_Ge_Å": [1.867, 1.874, 1.882, 1.877, 1.883]}, "(+1/0)_above_the_valence_band_eV": [0.129, 0.213, 0.29, 0.174, 0.043]}, "uniaxial_stress_along_[1 1 0]_unless_another_is_named": {"strain_%": [-1.0, 0.0, 1.0], "stress_GPa": [-1.42, 0.0, 1.35], "volume_change_per_unit_strain": 0.64, "band_gap_eV": [0.639, 0.74, 0.616], "rise_of_the_valence_top_beyond_its_mean_slope_meV": [68, 0, 44], "what_spin–orbit_coupling_would_add_to_that_rise_meV": [-27, 0, -12], "charge_+1": {"direction": ["[1 0 1]", null, "[1 1 0]"], "change_in_formation_energy_meV": [-10, 0, -34], "the_same_at_the_conduction_band_meV": [-111, 0, -159], "mean_distance_from_C_to_its_3_nearest_Ge_Å": [1.912, 1.917, 1.919]}, "charge_0": {"direction": ["[1 0 1]", null, "[1 -1 0]"], "change_in_formation_energy_meV": [-86, 0, -88], "mean_distance_from_C_to_its_3_nearest_Ge_Å": [1.877, 1.882, 1.882]}, "(+1/0)_above_the_valence_band_eV": [0.214, 0.29, 0.236]}}, "run_times": ["HSE06 relaxation and search for lower states of the perfect supercell, in the DFT code (256 atoms): 84 s on one H200.", "HSE06 relaxation and search for lower states, in the DFT code, 2 runs (257 atoms): 88 to 104 s each on one H200.", "HSE06 relaxations and searches for lower states under strain of the perfect supercell, in the DFT code, 6 runs (256 atoms): 146 to 286 s each on one H200.", "HSE06 relaxations and searches for lower states under strain, in the DFT code, 2 runs (257 atoms): 615 to 830 s each on one H200.", "r²SCAN relaxation and search for lower states of the perfect supercell, in the DFT code (256 atoms): 252 s on 32 vCPUs (AMD EPYC).", "r²SCAN relaxation, in the DFT code (257 atoms): 328 s on 16 vCPUs (Intel Xeon).", "r²SCAN relaxation, in the DFT code (257 atoms): 223 s on 32 vCPUs (AMD EPYC).", "HSE06 relaxation, in the DFT code, 2 runs (257 atoms): 27 to 40 s each on one H200.", "DD-r²SCAN relaxation and search for lower states of the perfect supercell, in the DFT code (256 atoms): 108 s on one H200.", "DD-r²SCAN relaxation and search for lower states, in the DFT code, 2 runs (257 atoms): 108 to 113 s each on one H200.", "r²SCAN relaxation and search for lower states, in the DFT code, 2 runs (257 atoms): 568 to 993 s each on 32 vCPUs (Intel Xeon)."]}